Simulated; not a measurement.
{"series": "A monolayer of In₂S₃, of α-In₂Se₃'s type", "what_changes": "the vertical field", "about": "These values are gathered from the members' own records, and the series may have further members that aren't given here. A pair of members is compared in the methods that have both. The methods disagree on it if two put it in opposite orders, each by more than any stated margin, and it's otherwise too close to tell if one is within that margin. Signs are counted likewise. A percentage is null where the mean size is within the margin. Agreement between methods doesn't show that they're right.", "quantities": [{"quantity": "the gap in the polar form, in eV", "methods_and_checks": ["Plane-wave PAW DFT in VASP, for free-standing layers with static nuclei, each in its method's own structure. Any values in HSE06 or the RPA are instead single points on the r²SCAN+rVV10 structures. Each layer's type of structure is assumed, and it may never have been made in that form. A step is the electrostatic potential in the vacuum above less that below. The top of the reversal is the highest point of the path by which every cell reverses at once, with the lattice held and with no field or carriers. Its mirror image is then as high, and a path through a symmetric midway form crosses both. The response to a field wasn't checked against measurements. The atoms are held."], "members": [{"member": "−2 V/nm", "r²SCAN+rVV10": 1.712, "PBEsol": 1.255, "LDA": 1.213, "HSE06": 2.18}, {"member": "−1 V/nm", "r²SCAN+rVV10": 1.667, "PBEsol": 1.217, "LDA": 1.176}, {"member": "−0.4 V/nm", "r²SCAN+rVV10": 1.64, "PBEsol": 1.194, "LDA": 1.153}, {"member": "0 V/nm", "r²SCAN+rVV10": 1.622, "PBEsol": 1.179, "LDA": 1.138, "HSE06": 2.081}, {"member": "+0.4 V/nm", "r²SCAN+rVV10": 1.603, "PBEsol": 1.163, "LDA": 1.123}, {"member": "+1 V/nm", "r²SCAN+rVV10": 1.575, "PBEsol": 1.14, "LDA": 1.1}, {"member": "+2 V/nm", "r²SCAN+rVV10": 1.528, "PBEsol": 1.101, "LDA": 1.061, "HSE06": 1.977}], "agreement": {"margin": 0.003, "all methods": {"on_each_member's_sign": {"agree": 7, "disagree": 0}, "on_each_pair's_order": {"agree": 21, "disagree": 0}}, "PBEsol against r²SCAN+rVV10": {"on_each_member's_sign": {"agree": 7, "disagree": 0}, "on_each_pair's_order": {"agree": 21, "disagree": 0}, "mean_difference": -0.443, "mean_absolute_difference_as_percent_of_the_mean_size": 27.3, "mean_absolute_difference_in_changes_between_members_as_percent_of_their_mean_size": 16.3}, "LDA against r²SCAN+rVV10": {"on_each_member's_sign": {"agree": 7, "disagree": 0}, "on_each_pair's_order": {"agree": 21, "disagree": 0}, "mean_difference": -0.483, "mean_absolute_difference_as_percent_of_the_mean_size": 29.8, "mean_absolute_difference_in_changes_between_members_as_percent_of_their_mean_size": 17.5}, "HSE06 against r²SCAN+rVV10": {"on_each_member's_sign": {"agree": 3, "disagree": 0}, "on_each_pair's_order": {"agree": 3, "disagree": 0}, "mean_difference": 0.459, "mean_absolute_difference_as_percent_of_the_mean_size": 28.3, "mean_absolute_difference_in_changes_between_members_as_percent_of_their_mean_size": 10.3}}}, {"quantity": "the energy of the top of the reversal over the polar form, in meV per cell", "methods_and_checks": ["Plane-wave PAW DFT in VASP, for free-standing layers with static nuclei, each in its method's own structure. Any values in HSE06 or the RPA are instead single points on the r²SCAN+rVV10 structures. Each layer's type of structure is assumed, and it may never have been made in that form. A step is the electrostatic potential in the vacuum above less that below. The top of the reversal is the highest point of the path by which every cell reverses at once, with the lattice held and with no field or carriers. Its mirror image is then as high, and a path through a symmetric midway form crosses both. The response to a field wasn't checked against measurements. The atoms are held."], "members": [{"member": "−2 V/nm", "r²SCAN+rVV10": 66.38, "PBEsol": 67.38, "LDA": 31.55}, {"member": "−1 V/nm", "r²SCAN+rVV10": 45.45, "PBEsol": 48.5, "LDA": 29.35}, {"member": "−0.4 V/nm", "r²SCAN+rVV10": 32.93, "PBEsol": 37.21, "LDA": 28.06}, {"member": "0 V/nm", "r²SCAN+rVV10": 24.6, "PBEsol": 29.7, "LDA": 27.21}, {"member": "+0.4 V/nm", "r²SCAN+rVV10": 16.28, "PBEsol": 22.2, "LDA": 26.38}, {"member": "+1 V/nm", "r²SCAN+rVV10": 3.82, "PBEsol": 10.98, "LDA": 25.15}, {"member": "+2 V/nm", "r²SCAN+rVV10": -16.88, "PBEsol": -7.64, "LDA": 23.16}], "agreement": {"margin": 0.05, "all methods": {"on_each_member's_sign": {"agree": 6, "disagree": 1}, "on_each_pair's_order": {"agree": 21, "disagree": 0}}, "PBEsol against r²SCAN+rVV10": {"on_each_member's_sign": {"agree": 7, "disagree": 0}, "on_each_pair's_order": {"agree": 21, "disagree": 0}, "mean_difference": 5.11, "mean_absolute_difference_as_percent_of_the_mean_size": 17.3, "mean_absolute_difference_in_changes_between_members_as_percent_of_their_mean_size": 9.9}, "LDA against r²SCAN+rVV10": {"on_each_member's_sign": {"agree": 6, "disagree": 1}, "on_each_pair's_order": {"agree": 21, "disagree": 0}, "mean_difference": 2.61, "mean_absolute_difference_as_percent_of_the_mean_size": 62.9, "mean_absolute_difference_in_changes_between_members_as_percent_of_their_mean_size": 89.9}}}, {"quantity": "the energy of the mirror image of the reversal's top over the polar form, in meV per cell", "methods_and_checks": ["Plane-wave PAW DFT in VASP, for free-standing layers with static nuclei, each in its method's own structure. Any values in HSE06 or the RPA are instead single points on the r²SCAN+rVV10 structures. Each layer's type of structure is assumed, and it may never have been made in that form. A step is the electrostatic potential in the vacuum above less that below. The top of the reversal is the highest point of the path by which every cell reverses at once, with the lattice held and with no field or carriers. Its mirror image is then as high, and a path through a symmetric midway form crosses both. The response to a field wasn't checked against measurements. The atoms are held."], "members": [{"member": "−2 V/nm", "r²SCAN+rVV10": 30.08, "PBEsol": 35.14, "LDA": 66.04}, {"member": "−1 V/nm", "r²SCAN+rVV10": 27.3, "PBEsol": 32.38, "LDA": 46.6}, {"member": "−0.4 V/nm", "r²SCAN+rVV10": 25.67, "PBEsol": 30.76, "LDA": 34.96}, {"member": "0 V/nm", "r²SCAN+rVV10": 24.6, "PBEsol": 29.7, "LDA": 27.21}, {"member": "+0.4 V/nm", "r²SCAN+rVV10": 23.54, "PBEsol": 28.65, "LDA": 19.48}, {"member": "+1 V/nm", "r²SCAN+rVV10": 21.97, "PBEsol": 27.11, "LDA": 7.9}, {"member": "+2 V/nm", "r²SCAN+rVV10": 19.42, "PBEsol": 24.6, "LDA": -11.33}], "agreement": {"margin": 0.05, "all methods": {"on_each_member's_sign": {"agree": 6, "disagree": 1}, "on_each_pair's_order": {"agree": 21, "disagree": 0}}, "PBEsol against r²SCAN+rVV10": {"on_each_member's_sign": {"agree": 7, "disagree": 0}, "on_each_pair's_order": {"agree": 21, "disagree": 0}, "mean_difference": 5.11, "mean_absolute_difference_as_percent_of_the_mean_size": 20.7, "mean_absolute_difference_in_changes_between_members_as_percent_of_their_mean_size": 1.1}, "LDA against r²SCAN+rVV10": {"on_each_member's_sign": {"agree": 6, "disagree": 1}, "on_each_pair's_order": {"agree": 21, "disagree": 0}, "mean_difference": 2.61, "mean_absolute_difference_as_percent_of_the_mean_size": 67.2, "mean_absolute_difference_in_changes_between_members_as_percent_of_their_mean_size": 625.9}}}]}